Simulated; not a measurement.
{"material": "amorphous Al₄₇Sc₃₀Si₂₃ oxide", "family": "silicate, aluminate and oxynitride glasses", "design": {"Al": 47, "Mg": 0, "Sr": 0, "La": 0, "Y": 0, "Sc": 30, "Ta": 0, "Ti": 0, "nitrogen": 0}, "nominal_atomic_percent": {"Al": 17.97, "Sc": 11.47, "Si": 8.79, "O": 61.76}, "method": "One small cell of this glass, which a learned potential quenched from the melt. r²SCAN in the DFT code relaxed the atoms without spin, in a cell whose volume the potential had set, and HSE06 was run on the result. A gap lies between a cell's highest filled and lowest empty levels at Γ, so tail and defect states count. The formation energy is from the elements' crystals and O₂ and N₂ molecules, with no correction. The quench is many orders of magnitude faster than any real melt's, and the glass has no hydrogen or pores, so a deposited film may be denser or lighter. This composition may crystallise or unmix when it is really melted.", "check_against_measurements": "None of these values has been checked against measurements.", "atoms_in_the_cell": {"Al": 15, "O": 50, "Sc": 9, "Si": 7}, "shows_crystalline_order": false, "formation_energy_ev_per_atom": -3.227, "r2scan_gap_ev": 4.361, "hse06_gap_ev": 5.646, "relaxation": {"converged": true, "steps": 6, "energy_change_ev": -0.097, "largest_force_left_ev_per_angstrom": 0.04}, "structure_from_the_learned_potential": {"cubic_cell_side_angstrom": 9.986, "positions_angstrom": {"Al": [[9.477, 5.103, 3.54], [8.891, 4.171, 6.461], [4.212, 8.362, 8.968], [0.563, 3.546, 1.35], [6.013, 0.849, 9.315], [7.941, 4.603, 9.452], [4.078, 5.934, 7.229], [5.16, 5.761, 0.295], [9.694, 9.437, 5.083], [5.757, 3.717, 8.099], [9.468, 8.204, 1.941], [3.639, 2.809, 0.278], [0.068, 6.557, 9.285], [0.808, 0.527, 2.353], [2.319, 6.83, 1.046]], "O": [[6.382, 1.855, 3.675], [7.723, 8.421, 1.488], [3.938, 3.759, 8.768], [1.631, 5.764, 9.449], [4.859, 9.525, 3.0], [2.988, 4.396, 4.354], [4.301, 3.132, 1.898], [6.842, 1.355, 0.869], [8.111, 0.143, 5.513], [0.063, 2.047, 2.116], [0.099, 9.837, 0.824], [0.801, 0.695, 5.601], [0.776, 4.898, 2.371], [8.333, 6.29, 9.693], [7.713, 3.084, 5.515], [2.884, 7.554, 2.637], [9.716, 5.664, 7.496], [9.174, 3.54, 0.149], [5.99, 1.961, 7.925], [6.06, 6.33, 1.722], [7.658, 3.971, 7.828], [0.394, 4.478, 5.134], [6.192, 4.447, 9.752], [5.257, 9.721, 5.965], [8.709, 6.664, 2.862], [7.533, 7.38, 7.114], [8.009, 0.452, 8.735], [1.392, 1.036, 8.221], [1.904, 3.062, 0.295], [9.878, 7.835, 5.706], [5.791, 9.068, 9.161], [8.331, 5.689, 5.458], [5.926, 4.557, 4.11], [3.279, 8.832, 7.544], [2.883, 8.303, 0.085], [0.59, 7.333, 0.942], [9.652, 2.61, 7.124], [2.064, 2.928, 6.479], [5.378, 4.867, 6.803], [4.383, 1.225, 0.085], [2.488, 0.282, 2.572], [8.224, 3.924, 3.13], [9.888, 9.302, 3.314], [9.818, 8.148, 8.491], [3.009, 8.948, 4.831], [4.546, 7.173, 6.034], [4.628, 6.627, 8.797], [2.479, 5.339, 6.778], [3.637, 5.592, 1.131], [6.612, 7.68, 3.963]], "Sc": [[7.779, 1.579, 6.975], [1.93, 4.095, 8.492], [1.328, 9.291, 9.178], [8.748, 1.467, 0.44], [6.427, 9.757, 4.453], [4.218, 4.836, 2.937], [6.326, 6.156, 5.476], [7.752, 8.309, 8.969], [5.19, 1.335, 2.043]], "Si": [[7.171, 7.211, 2.486], [8.975, 6.833, 6.546], [3.995, 8.745, 6.087], [1.974, 4.325, 5.554], [7.051, 3.328, 4.041], [3.292, 8.994, 3.212], [1.002, 1.691, 6.817]]}}, "structure_relaxed_by_dft": {"cubic_cell_side_angstrom": 9.986, "positions_angstrom": {"Al": [[9.47, 5.108, 3.573], [8.877, 4.141, 6.472], [4.21, 8.381, 8.95], [0.543, 3.57, 1.378], [6.014, 0.854, 9.309], [7.924, 4.623, 9.469], [4.072, 5.949, 7.218], [5.136, 5.754, 0.301], [9.72, 9.423, 5.095], [5.761, 3.724, 8.092], [9.471, 8.205, 1.962], [3.62, 2.806, 0.286], [0.064, 6.564, 9.286], [0.803, 0.55, 2.365], [2.323, 6.849, 1.052]], "O": [[6.404, 1.861, 3.635], [7.731, 8.45, 1.537], [3.924, 3.761, 8.782], [1.628, 5.777, 9.46], [4.87, 9.54, 2.966], [2.987, 4.332, 4.384], [4.293, 3.128, 1.904], [6.846, 1.369, 0.855], [8.12, 0.116, 5.486], [0.04, 2.056, 2.111], [0.073, 9.861, 0.843], [0.83, 0.673, 5.623], [0.776, 4.91, 2.405], [8.327, 6.312, 9.688], [7.678, 3.07, 5.528], [2.861, 7.603, 2.629], [9.715, 5.658, 7.505], [9.16, 3.554, 0.163], [5.989, 1.97, 7.924], [6.078, 6.34, 1.693], [7.65, 4.011, 7.839], [0.401, 4.432, 5.152], [6.174, 4.442, 9.754], [5.346, 9.679, 5.904], [8.729, 6.657, 2.847], [7.548, 7.36, 7.085], [7.993, 0.441, 8.717], [1.349, 1.011, 8.258], [1.892, 3.086, 0.315], [9.892, 7.812, 5.704], [5.796, 9.072, 9.15], [8.341, 5.668, 5.435], [5.935, 4.564, 4.101], [3.342, 8.863, 7.5], [2.873, 8.319, 0.056], [0.596, 7.376, 0.921], [9.601, 2.552, 7.121], [2.032, 2.921, 6.547], [5.375, 4.881, 6.81], [4.395, 1.239, 0.1], [2.492, 0.328, 2.552], [8.242, 3.918, 3.146], [9.917, 9.3, 3.326], [9.802, 8.151, 8.489], [3.041, 8.999, 4.808], [4.547, 7.16, 5.995], [4.617, 6.638, 8.796], [2.481, 5.324, 6.791], [3.634, 5.603, 1.174], [6.624, 7.643, 3.959]], "Sc": [[7.744, 1.519, 6.945], [1.939, 4.109, 8.522], [1.269, 9.287, 9.244], [8.752, 1.495, 0.44], [6.472, 9.726, 4.369], [4.193, 4.792, 2.961], [6.336, 6.146, 5.488], [7.738, 8.3, 8.915], [5.195, 1.346, 2.035]], "Si": [[7.188, 7.197, 2.475], [8.996, 6.8, 6.53], [4.037, 8.748, 6.045], [1.978, 4.293, 5.584], [7.057, 3.321, 4.044], [3.296, 9.04, 3.187], [0.979, 1.67, 6.846]]}}, "run_times": ["a learned potential's quench at 7 K/ps in LAMMPS, 4 melts to a run, 4 runs (400 atoms): 3,106 to 4,659 s each on 4 vCPUs (AMD EPYC, Intel Xeon).", "a learned potential's quench of 6 small cells in LAMMPS (81 atoms): 242 s on 4 vCPUs (AMD EPYC).", "r²SCAN relaxation, 6 runs (81 atoms): 39 to 64 s each on 16 vCPUs (Intel Xeon).", "r²SCAN single point, 6 runs (81 atoms): 9 to 17 s each on 16 vCPUs (Intel Xeon).", "HSE06 single point, 6 runs (81 atoms): 10 to 45 s each on 16 vCPUs (AMD EPYC, Intel Xeon)."]}